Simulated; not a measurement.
{"formula": "Sr2Pb7O16", "space_group": "R-3", "property": "orbital make-up of the electronic states", "method": {"name": "r²SCAN, with Löwdin's projections of the states", "program": "our DFT code", "known_error": "In our tests on 61 crystals, our DFT code and VASP agreed within 0.05 eV on a centre and 1 point on a share nine times in ten, but another choice of orbitals often changes a share by 10 to 60% of itself, and typically moves a centre by 0.1 eV, or by 0.3 for an early metal's d and 0.7 for a metal's p."}, "notes": ["Our DFT code projects the states on free atoms' orbitals, made orthogonal by Löwdin's method, and our own script averages over energy, so counts and shares are approximate.", "A shell's centre is the mean energy of the middle 80% of its filled states, over all its element's atoms, and its marks are the means around their 10% and 90% points. Its count includes its share of the bonds, so a formally empty shell has one too.", "What a shell has below the lowest energy that is counted, as in the 2s bands of N, O and F, is left out, so its count can be short.", "Energies are from the valence-band top, and states are counted down to −12 eV, or −17 for Pb 6s. A shell may have gaps between its marks, so its centre is a mean and needn't be a level. Weight in a distant band can pull a mark far out, and the centre too.", "The shares of the highest filled and the lowest empty state are means over any states that are degenerate with them. Those within 0.3 eV can differ, since a flatter band nearby can outweigh that state.", "The rest of the states lies in shells that aren't named, such as most elements' outer s, or in no orbital, as between the atoms. Most metals' empty p shells aren't projected on, so their neighbours' counts and shares take in part of that weight.", "The empty d shell of Sr is projected on for the shares, and not for the counts.", "The d shell of Sr is wide enough to take in part of the neighbours' states, so its weight in the filled states can be too high.", "These states are calculated without spin–orbit coupling, which would split Pb 6p."], "caution": "The crystal's structure or ground state is in some doubt; see the notes after the results.", "structure": {"cell": {"a": 6.701, "c": 27.213}, "sites": [["Sr", "6c", 0, 0, 0.3343], ["Pb", "3a", 0, 0, 0], ["Pb", "18f", 0.0039, 0.3595, 0.8847], ["O", "6c", 0, 0, 0.2368], ["O", "6c", 0, 0, 0.4301], ["O", "18f", 0.0056, 0.2895, 0.961], ["O", "18f", 0.0154, 0.2791, 0.1378]], "relaxed_in": "r²SCAN", "starting_structure": "a guess, made by putting other elements into another crystal's structure, and relaxing or resizing it with learned potentials"}, "values": {"filled_shells": {"Pb 6s": {"electrons_per_atom": 1.0, "centre_eV": -6.78, "lower_mark_eV": -8.1, "upper_mark_eV": -4.7}, "Pb 6p": {"electrons_per_atom": 0.9, "centre_eV": -3.1, "lower_mark_eV": -4.3, "upper_mark_eV": -1.6}, "O 2p": {"electrons_per_atom": 4.9, "centre_eV": -1.74, "lower_mark_eV": -4.8, "upper_mark_eV": -0.3}}, "shares_within_0.3_eV_of_the_valence_band_top_percent": {"O 2p": 96, "Sr 4d": 1, "the rest": 3}, "shares_within_0.3_eV_of_the_conduction_band_bottom_percent": {"O 2p": 48, "Pb 6s": 28, "Pb 6p": 1, "the rest": 23}, "shares_of_the_highest_filled_state_percent": {"O 2p": 96, "the rest": 3}, "shares_of_the_lowest_empty_state_percent": {"O 2p": 42, "Pb 6s": 29, "the rest": 28}}, "ground_state": {"method": "r²SCAN", "program": "our DFT code", "energy_above_hull_meV_per_atom": 0, "magnetic_order": "none"}, "notes_on_the_results": {"notes": ["The remaining notes are on the crystal's structure and ground state.", "In r²SCAN, a gap as narrow as this crystal's is often half the real one, or less."]}, "run_times": {"this_property": ["Our DFT code, r²SCAN single point with density of states, 2 runs (25 atoms, 5×5×5 k-mesh, 10×10×10 k-mesh for the density of states): 1.7 to 1.9 min each on 16 vCPUs (Intel Xeon).", "Of these, the runs added for the analysis of the shells (methods run: r²SCAN) used 28 vCPU-minutes.", "Of these, the runs added for the analysis of the band edges (methods run: r²SCAN) used 30 vCPU-minutes.", "A calculation may also rest on runs that weren't added for it."]}}